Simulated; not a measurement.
{"subject": "Segregation of Sn to the Σ3 (112)[1-10] symmetric tilt boundary of Ir (fcc)", "series": ["Guests at the Σ3 (112)[1-10] symmetric tilt boundary of Ir (fcc), in which the guest changes", "Sn at the grain boundaries of Ir (fcc), in which the boundary changes", "Sn at the Σ3 (112)[1-10] symmetric tilt boundary of fcc metals, in which the host changes"], "method": "Plane-wave PAW r²SCAN, at a cutoff of 570 eV, with no spin–orbit coupling, zero-point energy or entropy. The periodic cell has 128 sites and one guest for every 0.72 nm² of the boundary, 8.6 Å from its images. Its size is fixed, and its second boundary, whose atoms are held, is 12.8 Å away. The learned potential PET-MAD proposed forms at the boundary from 20 starts. r²SCAN relaxed 5 of those forms, mostly the likeliest to be lowest. The perfect crystal, in a cell of 108 sites, was searched likewise. The starts had the guest both on sites and in holes, and an atom that it replaces goes to the perfect crystal. A guest beside a vacancy wasn't tried, and a large one may lie lower there. Relaxations ran to 0.015 eV/Å, looser than the program's default, on 5 k-points with a Gaussian smearing of 0.25 eV. Each energy is a single point on 31 k-points, at a smearing of 0.15 eV, with a search for lower electronic states, extrapolated to no smearing. In those the program solves a few k-points and interpolates to the rest, which isn't its default, and the search's trials take a coarser mesh. The other cells' meshes are about as dense. The other methods are such single points on r²SCAN's lowest structures, scaled to their own volume of Ir: PBEsol (330 eV, lengths × 0.9959) and RPBE (330 eV, lengths × 1.011). Neighbours are an element's atoms up to 1.25 times as far as its nearest. A segregation energy is a form's energy less that of the guest's lowest form in the perfect crystal, so a negative one means that the boundary binds it. Whether the guest would dissolve or precipitate isn't tested.", "known_errors": "In our tests on 14 cases in metals, twice the area moved the lowest segregation energy by 0.04 eV on average (6% of the mean size, and at most 0.20 eV), and the change in the work of separation by 0.05 eV on average (5% of the mean size, and at most 0.39 eV). Harder searches on other potentials found a form over 0.05 eV lower, in the bulk or at the boundary, in none of 40 random cases, and on the faces in 1 of 40.", "lab_check": "This sort missed its lab check, of segregation energies in metals. Differences between guests' enthalpies in one metal were off by 0.43 eV, or 139% of their measured size. The median of three of our higher-energy boundaries stood for a polycrystal. Ours is the lowest site's energy at 0 K, while a measurement is made hot, and averages over many sites.", "clean_boundary": {"method": "r²SCAN", "crystal": "fcc", "sigma": 3, "disorientation_deg": 60.0, "energy_J_m2": 0.97, "excess_volume_A": 0.23, "work_of_separation_J_m2": 4.98, "roomiest_hole_radius_A": 2.07, "roomiest_hole_radius_in_the_bulk_A": 1.92, "repeat_in_coincidence_cells": 1, "found_by": "A search of 2,336 trials on interatomic potentials, ranked by the learned PET-MAD, varied the grains' slide, the boundary's number of atoms and its repeat, at the crystal's composition. r²SCAN relaxed the lowest candidates, and this is the lowest of those that ended soundly, or the simplest that ties with it."}, "in_the_perfect_crystal": [{"form": "in place of Ir", "r²SCAN": {"site_without_the_guest": {"neighbours": "12 Ir at a mean 2.72 Å", "Voronoi_volume_A3": 14.2}, "guest_to_neighbours_A": {"Ir": [2.76, 2.76, 2.76, 2.76, 2.76, 2.76, 2.76, 2.76, 2.76, 2.76, 2.76, 2.76]}, "guest_Voronoi_volume_A3": 14.9, "largest_move_of_the_host_A": 0.04, "guest_Bader_charge_e": 1.2}}], "at_the_boundary": [{"form": "in place of Ir, 0.5 Å from the plane", "such_places_per_nm2": 11.05, "r²SCAN": {"site_without_the_guest": {"neighbours": "10 Ir at a mean 2.69 Å", "Voronoi_volume_A3": 15.2}, "guest_to_neighbours_A": {"Ir": [2.65, 2.65, 2.74, 2.74, 2.77, 2.77, 2.78, 2.78, 2.79, 2.84]}, "guest_Voronoi_volume_A3": 16.3, "largest_move_of_the_host_A": 0.12, "guest_Bader_charge_e": 1.11, "segregation_energy_eV": -0.59}}, {"form": "in place of Ir, 2.0 Å from the plane (the roomiest site)", "such_places_per_nm2": 11.05, "r²SCAN": {"site_without_the_guest": {"neighbours": "11 Ir at a mean 2.73 Å", "Voronoi_volume_A3": 15.3}, "guest_to_neighbours_A": {"Ir": [2.65, 2.74, 2.76, 2.76, 2.77, 2.77, 2.77, 2.77, 2.94, 2.94, 3.01]}, "guest_Voronoi_volume_A3": 16.5, "largest_move_of_the_host_A": 0.15, "guest_Bader_charge_e": 1.12, "segregation_energy_eV": -0.56}}, {"form": "in place of Ir, 1.4 Å from the plane", "such_places_per_nm2": 11.05, "r²SCAN": {"site_without_the_guest": {"neighbours": "11 Ir at a mean 2.68 Å", "Voronoi_volume_A3": 14.3}, "guest_to_neighbours_A": {"Ir": [2.65, 2.65, 2.69, 2.69, 2.75, 2.77, 2.77, 2.79, 2.79, 2.8, 2.8]}, "guest_Voronoi_volume_A3": 15.2, "largest_move_of_the_host_A": 0.08, "guest_Bader_charge_e": 1.15, "segregation_energy_eV": -0.23}}, {"form": "in place of Ir, 3.7 Å from the plane", "such_places_per_nm2": 11.05, "r²SCAN": {"site_without_the_guest": {"neighbours": "12 Ir at a mean 2.72 Å", "Voronoi_volume_A3": 14.2}, "guest_to_neighbours_A": {"Ir": [2.73, 2.73, 2.73, 2.73, 2.74, 2.76, 2.76, 2.78, 2.78, 2.8, 2.8, 2.86]}, "guest_Voronoi_volume_A3": 14.9, "largest_move_of_the_host_A": 0.07, "guest_Bader_charge_e": 1.17, "segregation_energy_eV": -0.08}}, {"form": "in place of Ir, 2.8 Å from the plane (the tightest site)", "such_places_per_nm2": 11.05, "r²SCAN": {"site_without_the_guest": {"neighbours": "12 Ir at a mean 2.71 Å", "Voronoi_volume_A3": 14.1}, "guest_to_neighbours_A": {"Ir": [2.72, 2.72, 2.73, 2.74, 2.76, 2.76, 2.76, 2.77, 2.77, 2.77, 2.8, 2.8]}, "guest_Voronoi_volume_A3": 14.8, "largest_move_of_the_host_A": 0.06, "guest_Bader_charge_e": 1.19, "segregation_energy_eV": 0.21}}], "lowest_form": {"segregation_energy_eV": {"r²SCAN": -0.59, "PBEsol": -0.63, "RPBE": -0.58}, "agreement": "The methods agree on the sign. In r²SCAN, PBEsol and RPBE the boundary binds the guest. They span 0.05 eV, or 8% of the largest."}, "cohesion": {"method": "The cell is parted at the weakest cut that was found for the clean boundary (others may be as weak) by 13 Å of vacuum, with a dipole correction, and relaxed. The change in the work of separation is the guest's energy on the faces less that in its lowest form at the boundary (Rice and Wang's measure), so a positive one strengthens it and a negative one embrittles it. This is ideal brittle parting, with no plasticity, and it matters only as far as the guest gathers there. r²SCAN relaxed 3 of the potential's forms on the faces.", "lab_check": "This sort passed its lab check, of the sign of a guest's effect on cohesion in metals. Most of those measurements are loose, and the size of the change is unchecked.", "with_the_guest_in_its_lowest_form_on_or_just_under_either_face": {"form": "added, 1.0 Å beyond the outermost plane of a face", "r²SCAN": {"guest_to_neighbours_A": {"Ir": [2.79, 2.79, 2.79, 2.79, 2.83]}, "largest_move_of_the_host_A": 0.1, "guest_Bader_charge_e": 0.66, "change_in_work_function_eV": -0.23, "segregation_energy_eV": -2.96}, "change_in_work_of_separation_eV_per_guest": {"r²SCAN": -2.37, "PBEsol": -2.45, "RPBE": -2.25}, "at_this_coverage": {"r²SCAN": {"J_m2": -0.52, "percent_of_the_clean_work": -10.5}}, "agreement": "The methods agree on the sign. In r²SCAN, PBEsol and RPBE it lowers the work of separation of the boundary. They span 0.20 eV, or 8% of the largest."}, "with_the_guest_left_where_that_cut_finds_it": {"form": "in place of Ir, 0.4 Å beyond the outermost plane of a face", "r²SCAN": {"site_without_the_guest": {"neighbours": "7 Ir at a mean 2.66 Å"}, "guest_off_that_site_A": 0.41, "guest_to_neighbours_A": {"Ir": [2.82, 2.82, 2.83, 2.9, 2.9, 2.91, 2.92]}, "largest_move_of_the_host_A": 0.08, "guest_Bader_charge_e": 0.68, "change_in_work_function_eV": -0.21, "segregation_energy_eV": -2.82}, "change_in_work_of_separation_eV_per_guest": {"r²SCAN": -2.23, "PBEsol": -2.33, "RPBE": -2.1}, "at_this_coverage": {"r²SCAN": {"J_m2": -0.49, "percent_of_the_clean_work": -9.9}}, "agreement": "The methods agree on the sign. In r²SCAN, PBEsol and RPBE it lowers the work of this parting, which isn't the easiest. They span 0.23 eV, or 10% of the largest."}}, "structure": {"about": "The lowest form at the boundary, relaxed in r²SCAN, in Å, from the guest outwards. The boundary is normal to z.", "cell": [[5.438, 6.66, 0.0], [-5.438, 6.66, 0.0], [0.0, 0.0, 25.569]], "atoms": "Sn 0.00 0.00 0.00; Ir 1.40 -1.18 1.92; Ir -1.40 -1.18 1.92; Ir 1.37 2.19 -0.90; Ir -1.37 2.19 -0.90; Ir 1.39 -0.07 -2.39; Ir -1.39 -0.07 -2.39; Ir -2.78 -0.01 -0.04; Ir 2.78 -0.01 -0.04; Ir 0.00 -2.30 -1.58; Ir 0.00 1.08 2.63; Ir 0.00 3.31 1.06; Ir 0.00 -3.33 1.05; Ir -2.71 -2.25 -1.51; Ir 2.71 -2.25 -1.51; Ir -2.72 1.06 2.52; Ir 2.72 1.06 2.52; Ir 0.00 2.16 -3.20; Ir 0.00 -1.16 4.21; Ir 2.72 3.32 1.05; Ir -2.72 3.32 1.05; Ir 4.08 -1.18 1.89; Ir -4.08 -1.17 1.89; Ir 0.00 4.40 -1.52; Ir 4.08 -0.06 -2.35; Ir -4.08 -0.06 -2.35; Ir -1.35 -2.28 -3.91; Ir 1.36 -2.28 -3.91; Ir 0.00 -0.06 -4.73; Ir -2.72 2.16 -3.21; Ir 2.72 2.16 -3.21; Ir -1.37 -4.49 -0.88; Ir 1.37 -4.49 -0.88; Ir -1.36 3.26 3.36; Ir 1.36 3.26 3.36; Ir 1.35 -3.41 3.36; Ir -1.35 -3.41 3.36; Ir -2.72 -1.17 4.23; Ir 2.73 -1.17 4.23; Ir -1.37 1.04 4.94; Ir 1.37 1.04 4.94; Ir -2.73 -0.07 -4.73; Ir 2.73 -0.07 -4.73; Ir 0.00 -4.51 -3.21; Ir -1.36 4.38 -3.90; Ir 1.36 4.38 -3.90; Ir -1.36 2.14 -5.54; Ir 1.36 2.14 -5.54; Ir 0.00 -5.59 2.52; Ir -4.08 1.05 4.92; Ir 4.08 1.05 4.92; Ir 0.00 3.26 5.73; Ir 0.00 6.65 -0.04; Ir 0.00 -2.28 -6.25; Ir 0.00 -3.40 5.73; Ir -1.36 -1.19 6.55; Ir 1.36 -1.19 6.56; Ir 0.00 5.49 4.21; Ir -2.72 3.26 5.74; Ir 2.72 3.26 5.74; Ir -2.72 -2.28 -6.26; Ir 2.72 -2.28 -6.26; Ir -1.36 -0.07 -7.07; Ir 1.36 -0.07 -7.07; Ir -1.36 -4.51 -5.55; Ir 1.36 -4.51 -5.55; Ir 0.00 1.05 7.27; Ir 0.00 4.38 -6.25; Ir -4.08 -1.19 6.55; Ir 4.08 -1.19 6.55; Ir -2.72 1.05 7.27; Ir 2.72 1.05 7.27; Ir 0.00 6.60 -4.73; Ir -4.07 -0.07 -7.07; Ir 4.08 -0.07 -7.07; Ir 0.00 2.14 -7.90; Ir -2.72 2.14 -7.90; Ir 2.72 2.14 -7.90; Ir -1.36 3.26 8.08; Ir 1.36 3.26 8.08; Ir -1.36 -3.40 8.08; Ir 1.36 -3.40 8.08; Ir 0.00 -1.19 8.90; Ir -1.36 -2.30 -8.59; Ir 1.36 -2.30 -8.59; Ir 0.00 -4.52 -7.90; Ir 0.00 -5.62 7.27; Ir -2.72 -1.19 8.90; Ir 2.72 -1.19 8.90; Ir 0.01 -0.07 -9.44; Ir -1.35 4.36 -8.59; Ir 1.36 4.36 -8.59; Ir -1.36 1.03 9.60; Ir 1.36 1.03 9.60; Ir -2.71 -0.07 -9.44; Ir 2.73 -0.07 -9.44; Ir 0.00 5.47 8.90; Ir -4.08 1.03 9.60; Ir 4.08 1.03 9.60; Ir -1.36 2.12 -10.27; Ir 1.36 2.12 -10.27; Ir 0.00 3.26 10.45; Ir 0.00 -3.40 10.45; Ir 0.00 -2.30 -10.90; Ir -2.71 3.26 10.45; Ir 2.72 3.25 10.45; Ir -1.36 -4.54 -10.27; Ir 1.36 -4.54 -10.28; Ir -1.36 -1.21 11.29; Ir 1.36 -1.21 11.29; Ir -2.71 -2.30 -10.90; Ir 2.72 -2.30 -10.90; Ir 0.01 6.59 -9.44; Ir 0.00 4.36 -10.90; Ir -1.36 -0.13 -11.74; Ir 1.36 -0.13 -11.74; Ir 0.00 1.03 11.92; Ir -4.07 -1.21 11.29; Ir 4.08 -1.21 11.29; Ir -2.71 1.03 11.92; Ir 2.72 1.03 11.92; Ir -4.07 -0.13 -11.74; Ir 4.08 -0.13 -11.74; Ir 0.00 -5.63 11.92; Ir -1.36 3.20 12.75; Ir 1.36 3.20 12.75; Ir -1.36 -3.46 12.75; Ir 1.36 -3.46 12.75"}, "run_times": ["relaxations with the learned potential PET-MAD, which propose the guest's sites, 3 runs (108 to 128 atoms): 97 to 198 s each on 16 vCPUs (AMD EPYC).", "r²SCAN relaxation, 4 runs (108 to 109 atoms): 135 to 629 s each on 8 vCPUs (AMD EPYC, Intel Xeon).", "r²SCAN single point, with a search for lower electronic states, in the DFT code, 6 runs (108 to 128 atoms): 302 to 1,760 s each on 16 vCPUs (AMD EPYC, Intel Xeon).", "r²SCAN single point, with a search for lower electronic states, in the DFT code, 3 runs (108 to 128 atoms): 38 to 75 s each on one H200.", "PBEsol stresses of the perfect crystal, for its lattice, in the DFT code (1 atoms): 5 s on 16 vCPUs (AMD EPYC).", "PBEsol single point, with a search for lower electronic states, in the DFT code, 2 runs (108 atoms): 139 to 190 s each on 8 vCPUs (AMD EPYC).", "RPBE stresses of the perfect crystal, for its lattice, in the DFT code (1 atoms): 5 s on 16 vCPUs (AMD EPYC).", "RPBE single point, with a search for lower electronic states, in the DFT code, 2 runs (108 atoms): 145 to 203 s each on 8 vCPUs (AMD EPYC).", "r²SCAN relaxation (128 atoms): 15 s on one H200.", "r²SCAN relaxation, 11 runs (128 to 129 atoms): 269 to 1,742 s each on 16 vCPUs (AMD EPYC, AMD EPYC 9755, Intel Xeon, Intel Xeon 6975P-C, Intel Xeon Platinum 8259CL).", "PBEsol single point, with a search for lower electronic states, in the DFT code (128 atoms): 20 s on one H100.", "PBEsol single point, with a search for lower electronic states, in the DFT code, 2 runs (128 atoms): 24 to 28 s each on one H200.", "RPBE single point, with a search for lower electronic states, in the DFT code (128 atoms): 20 s on one H100.", "RPBE single point, with a search for lower electronic states, in the DFT code, 2 runs (128 atoms): 25 to 26 s each on one H200.", "r²SCAN single point, with a search for lower electronic states, in the DFT code, in which at least one calculation stopped for want of memory, 2 runs: 164 to 265 s each on 16 vCPUs (AMD EPYC 9755, Intel Xeon).", "r²SCAN single point, with a search for lower electronic states, in the DFT code, 2 runs (128 to 129 atoms): 86 s each on one H100.", "PBEsol single point, with a search for lower electronic states, in the DFT code, 2 runs (128 to 129 atoms): 564 to 1,559 s each on 16 vCPUs (AMD EPYC, Intel Xeon).", "RPBE single point, with a search for lower electronic states, in the DFT code, 2 runs (128 to 129 atoms): 701 to 788 s each on 16 vCPUs (Intel Xeon, Intel Xeon 6975P-C)."]}